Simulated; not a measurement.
{"formula": "La8Te", "space_group": "P-62m", "property": "magnetic ground state among collinear orders", "method": {"name": "r²SCAN", "program": "dft", "known_error": "On metals with no moment on V to Ni or in an f shell in our tests, it told rightly whether a magnet has a net moment or is an antiferromagnet in 4 of 7, gave moments to 7 of 18 that have no magnetic order, and made weak magnets' moments several times too large. Its competing phases and elements may have used any of our builds. Put on one zero, their energies agreed within 0.13 meV per atom in nine of ten, but about one magnetic run in fifty ended in another state."}, "notes": ["The moments are spins alone, and a site's is that within a sphere whose radius is about 0.4 of its atom's shortest bond.", "A label such as La2 counts that element's sites, in the structure's order.", "The values with spin–orbit coupling rest on a further run, with no atom moved and the spins started along c. All the others leave it out.", "The polarisation is averaged over about 0.1 eV."], "caution": "Some of these results are doubtful; see the notes after them.", "values": {"magnetic_order": "ferromagnetic", "kind_of_order_is_decided_in_this_method": false, "net_moment_μB_per_formula_unit": 1.48, "magnetisation_T": 0.052, "site_moments_μB": {"La2": 0.13, "La3": 0.08}, "spin_polarisation_at_fermi_level_percent": 8, "with_spin_orbit": {"net_spin_moment_μB_per_formula_unit": 0.36}, "without_it_on_the_same_k_points": {"net_spin_moment_μB_per_formula_unit": 0.34}, "list_of_orders": [{"order": "parallel spins", "energy_meV_per_magnetic_atom": 0}, {"order": "no moments", "energy_meV_per_magnetic_atom": 1.4}]}, "structure": {"cell": {"a": 9.75, "c": 4.037}, "sites": [["La", "2c", "1/3", "2/3", 0], ["La", "3f", 0.2663, 0, 0], ["La", "3g", 0.6241, 0, 0.5], ["Te", "1b", 0, 0, 0.5]], "relaxed_in": "r²SCAN", "starting_structure": "a guess, made by putting other elements into another crystal's structure, and relaxing or resizing it with learned potentials"}, "ground_state": {"method": "r²SCAN", "program": "dft", "energy_above_hull_meV_per_atom": 43}, "notes_on_the_results": {"notes": ["By their coarse meshes of k-points, the list's energies can be several meV off.", "The magnetic order is undecided, since the lowest states are too close to rank with confidence. One of them has no moments, and the values are for another. The pairs that Te bridges at over 140° are La–Te–La at 6.58 Å (142°). DFT often gives a metal weak moments that the real one lacks, so this one's may not be real.", "This is the lowest state found from eight collinear starts. The list's distances and energies, per magnetic atom, are from rougher runs with fewer k-points, on the structure relaxed from parallel spins. With the two compared states relaxed and with the full k-points, the best other state lies 2.6 meV per magnetic atom higher. The atoms that count as magnetic here are 3/4 of the La.", "Its states at the Fermi level have no value with spin–orbit coupling, since the ground state and the further runs with it and without it don't all have the same net moment, which may or may not be the coupling's doing."]}}